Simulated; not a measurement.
{"material": "amorphous Si₆₂Y₃₈ oxynitride with 5% N", "family": "silicate, aluminate and oxynitride glasses", "design": {"Al": 0, "Mg": 0, "Sr": 0, "La": 0, "Y": 38, "Sc": 0, "Ta": 0, "Ti": 0, "nitrogen": 5}, "nominal_atomic_percent": {"Si": 22.42, "Y": 13.74, "O": 60.65, "N": 3.19}, "method": "One small cell of this glass, which a learned potential quenched from the melt. r²SCAN in the DFT code relaxed the atoms without spin, in a cell whose volume the potential had set, and HSE06 was run on the result. A gap lies between a cell's highest filled and lowest empty levels at Γ, so tail and defect states count. The formation energy is from the elements' crystals and O₂ and N₂ molecules, with no correction. The quench is many orders of magnitude faster than any real melt's, and the glass has no hydrogen or pores, so a deposited film may be denser or lighter. This composition may crystallise, unmix or lose nitrogen when it is really melted.", "check_against_measurements": "None of these values has been checked against measurements.", "atoms_in_the_cell": {"N": 2, "O": 48, "Si": 18, "Y": 10}, "shows_crystalline_order": false, "formation_energy_ev_per_atom": -3.139, "r2scan_gap_ev": 4.39, "hse06_gap_ev": 5.379, "relaxation": {"converged": true, "steps": 13, "energy_change_ev": -0.14, "largest_force_left_ev_per_angstrom": 0.048}, "structure_from_the_learned_potential": {"cubic_cell_side_angstrom": 10.213, "positions_angstrom": {"N": [[3.914, 2.698, 9.304], [9.003, 5.464, 8.682]], "O": [[7.674, 9.901, 10.135], [5.755, 6.456, 1.914], [4.914, 8.786, 0.775], [7.245, 8.884, 3.753], [7.806, 1.562, 3.632], [1.747, 4.283, 3.508], [9.816, 5.153, 1.159], [8.933, 2.925, 8.589], [6.857, 5.528, 4.345], [8.096, 4.238, 6.382], [6.602, 3.968, 8.75], [1.644, 9.466, 7.177], [3.611, 3.48, 1.705], [4.181, 0.644, 7.445], [1.58, 2.278, 0.596], [1.517, 8.696, 4.453], [6.759, 7.386, 9.84], [6.207, 0.871, 1.702], [0.533, 7.12, 7.475], [8.581, 6.944, 5.8], [9.81, 0.062, 4.319], [8.626, 8.239, 8.24], [1.746, 1.807, 7.88], [5.315, 2.427, 3.743], [9.291, 1.512, 0.917], [4.278, 6.266, 10.054], [2.331, 0.92, 4.258], [0.738, 0.119, 9.576], [4.674, 9.564, 3.219], [3.024, 6.874, 6.744], [0.186, 7.346, 10.012], [1.633, 6.747, 1.893], [1.045, 5.34, 5.78], [0.211, 2.913, 5.166], [3.65, 0.846, 1.17], [0.848, 0.029, 2.096], [9.276, 4.989, 4.103], [1.941, 5.001, 8.33], [3.696, 3.128, 6.639], [6.148, 9.216, 8.066], [9.676, 0.455, 7.144], [9.11, 7.49, 2.095], [5.055, 7.507, 4.721], [5.545, 5.602, 6.571], [7.068, 3.326, 1.723], [4.232, 5.101, 4.206], [6.887, 1.374, 7.159], [5.46, 9.785, 5.632]], "Si": [[8.045, 4.265, 8.077], [5.393, 7.221, 0.52], [3.291, 2.363, 0.609], [6.567, 2.187, 2.805], [9.606, 6.977, 8.655], [5.346, 5.892, 5.029], [4.833, 10.116, 1.694], [7.315, 8.738, 9.099], [0.144, 6.732, 1.325], [1.162, 10.159, 3.768], [1.714, 6.025, 7.082], [5.766, 8.912, 4.262], [0.566, 4.349, 4.579], [3.384, 2.074, 7.829], [8.22, 5.497, 5.3], [0.581, 0.963, 0.743], [5.759, 0.259, 7.111], [0.869, 0.417, 7.961]], "Y": [[9.88, 8.646, 5.981], [8.526, 9.835, 2.324], [3.362, 5.549, 2.215], [7.777, 5.482, 2.186], [3.196, 8.856, 5.867], [4.487, 4.837, 8.285], [0.388, 4.031, 9.588], [3.362, 2.919, 4.395], [8.701, 1.812, 5.688], [7.393, 1.965, 9.912]]}}, "structure_relaxed_by_dft": {"cubic_cell_side_angstrom": 10.213, "positions_angstrom": {"N": [[3.886, 2.706, 9.312], [8.975, 5.468, 8.738]], "O": [[7.412, 10.036, 9.741], [5.891, 6.583, 1.84], [4.945, 8.837, 0.617], [7.244, 8.946, 3.905], [7.862, 1.599, 3.659], [1.754, 4.319, 3.537], [9.816, 5.208, 1.226], [8.907, 2.93, 8.613], [6.889, 5.552, 4.365], [8.105, 4.24, 6.412], [6.581, 3.964, 8.752], [1.632, 9.4, 7.24], [3.554, 3.532, 1.687], [4.176, 0.637, 7.462], [1.561, 2.21, 0.627], [1.663, 8.719, 4.531], [6.673, 7.418, 9.625], [6.3, 0.809, 1.735], [0.54, 7.103, 7.563], [8.632, 6.928, 5.803], [9.892, 0.012, 4.342], [8.613, 8.244, 8.171], [1.762, 1.75, 7.878], [5.34, 2.417, 3.7], [9.262, 1.363, 0.965], [4.27, 6.255, 10.113], [2.334, 1.02, 4.143], [0.715, 0.081, 9.587], [4.688, 9.412, 3.075], [3.058, 6.727, 6.911], [0.051, 7.419, 10.078], [1.631, 6.82, 1.89], [1.045, 5.349, 5.834], [0.29, 2.909, 5.251], [3.727, 0.891, 1.192], [0.876, 10.148, 2.107], [9.29, 4.943, 4.145], [1.868, 4.938, 8.421], [3.688, 3.148, 6.665], [6.114, 9.082, 7.652], [9.7, 0.443, 7.145], [9.117, 7.517, 2.203], [5.081, 7.534, 4.817], [5.574, 5.594, 6.585], [7.083, 3.303, 1.718], [4.273, 5.146, 4.181], [6.84, 1.378, 7.001], [5.25, 9.952, 5.447]], "Si": [[8.028, 4.275, 8.102], [5.413, 7.259, 0.444], [3.275, 2.374, 0.62], [6.608, 2.164, 2.806], [9.558, 7.0, 8.694], [5.38, 5.902, 5.052], [4.893, 10.097, 1.626], [7.194, 8.753, 8.834], [0.126, 6.792, 1.377], [1.254, 10.135, 3.781], [1.668, 5.966, 7.186], [5.717, 8.932, 4.239], [0.591, 4.344, 4.63], [3.38, 2.074, 7.838], [8.248, 5.491, 5.327], [0.58, 0.886, 0.772], [5.707, 0.287, 6.936], [0.876, 0.391, 7.988]], "Y": [[9.93, 8.629, 6.016], [8.586, 9.86, 2.512], [3.343, 5.602, 2.204], [7.787, 5.48, 2.219], [3.252, 8.722, 6.074], [4.467, 4.856, 8.286], [0.335, 4.028, 9.678], [3.391, 2.938, 4.38], [8.737, 1.854, 5.724], [7.348, 1.972, 9.916]]}}, "run_times": ["a learned potential's quench at 7 K/ps in LAMMPS, 4 melts to a run, 4 runs (401 atoms): 4,092 to 4,122 s each on 4 vCPUs (AMD EPYC).", "a learned potential's quench of 6 small cells in LAMMPS (80 atoms): 240 s on 4 vCPUs (AMD EPYC).", "r²SCAN relaxation, 6 runs (78 to 80 atoms): 22 to 89 s each on 16 vCPUs (AMD EPYC, Intel Xeon).", "r²SCAN single point, 6 runs (78 to 80 atoms): 8 to 14 s each on 16 vCPUs (AMD EPYC).", "HSE06 single point, 6 runs (78 to 80 atoms): 36 to 110 s each on 16 vCPUs (AMD EPYC, Intel Xeon)."]}